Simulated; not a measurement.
{"formula": "Sr6FeN5", "space_group": "P6_3/mcm", "property": "orbital make-up of the electronic states", "method": {"name": "r²SCAN, with Löwdin's projections of the states", "program": "our DFT code", "known_error": "In our tests on 61 crystals, our DFT code and VASP agreed within 0.05 eV on a centre and 1 point on a share nine times in ten, but another choice of orbitals often changes a share by 10 to 60% of itself, and typically moves a centre by 0.1 eV, or by 0.3 for an early metal's d and 0.7 for a metal's p."}, "notes": ["Our DFT code projects the states on free atoms' orbitals, made orthogonal by Löwdin's method, and our own script averages over energy, so counts and shares are approximate.", "A shell's centre is the mean energy of the middle 80% of its filled states, over all its element's atoms, and its marks are the means around their 10% and 90% points. Its count includes its share of the bonds, so a formally empty shell has one too.", "What a shell has below the lowest energy that is counted, as in the 2s bands of N, O and F, is left out, so its count can be short.", "Energies are from the valence-band top, and states are counted down to −12 eV. A shell may have gaps between its marks, so its centre is a mean and needn't be a level. Weight in a distant band can pull a mark far out, and the centre too.", "The shares of the highest filled and the lowest empty state are means over any states that are degenerate with them. Those within 0.3 eV can differ, since a flatter band nearby can outweigh that state.", "The rest of the states lies in shells that aren't named, such as most elements' outer s, or in no orbital, as between the atoms. Most metals' empty p shells aren't projected on, so their neighbours' counts and shares take in part of that weight.", "The empty d shell of Sr is projected on for the shares, and not for the counts.", "The d shell of Sr is wide enough to take in part of the neighbours' states, so its weight in the filled states can be too high.", "The remaining notes are on the crystal's structure and ground state.", "r²SCAN can choose the wrong magnetic order, or give one to a crystal that really has none."], "caution": "The crystal's structure or ground state is in some doubt; see the notes after the results.", "values": {"filled_shells": {"Fe 3d": {"electrons_per_atom": 6.2, "centre_eV": -3.41, "lower_mark_eV": -5.0, "upper_mark_eV": -1.1}, "N 2p": {"electrons_per_atom": 4.7, "centre_eV": -2.21, "lower_mark_eV": -4.0, "upper_mark_eV": -1.2}}, "shares_within_0.3_eV_of_the_valence_band_top_percent": {"N 2p": 47, "Fe 3d": 27, "Sr 4d": 19, "the rest": 7}, "shares_within_0.3_eV_of_the_conduction_band_bottom_percent": {"N 2p": 37, "Fe 3d": 29, "Sr 4d": 24, "the rest": 10}, "shares_of_the_highest_filled_state_percent": {"N 2p": 49, "Fe 3d": 27, "Sr 4d": 20, "the rest": 4}, "shares_of_the_lowest_empty_state_percent": {"N 2p": 35, "Fe 3d": 29, "Sr 4d": 26, "the rest": 11}}, "structure": {"cell": {"a": 6.606, "c": 13.06}, "sites": [["Sr", "12k", 0.3975, 0, 0.1221], ["Fe", "2a", 0, 0, 0.25], ["N", "4d", "1/3", "2/3", 0], ["N", "6g", 0.727, 0, 0.25]], "relaxed_in": "r²SCAN", "starting_structure": "a guess, made by putting other elements into another crystal's structure, and relaxing or resizing it with learned potentials"}, "ground_state": {"method": "r²SCAN", "program": "our DFT code", "energy_above_hull_meV_per_atom": 19, "magnetic_order": "antiferromagnetic", "kind_of_order_is_decided_in_this_method": false}, "notes_on_the_results": {"notes": ["The remaining notes are on the crystal's structure and ground state.", "A distortion to a lower symmetry shifts atoms by up to 0.09 Å, which is averaged out in the structure that is given.", "Without a U, the gap in r²SCAN of a compound with moments on an open d shell can be several times too narrow."]}, "run_times": {"this_property": ["Our DFT code, r²SCAN single point with density of states, 2 runs (96 atoms, 45 k-points, 144-point k-mesh for the density of states, spin-polarised): 2.4 to 2.6 h each on 16 vCPUs (AMD EPYC).", "Of these, the runs added for the analysis of the shells (methods run: r²SCAN) used 42 vCPU-hours.", "Of these, the runs added for the analysis of the band edges (methods run: r²SCAN) used 38 vCPU-hours.", "A calculation may also rest on runs that weren't added for it."]}}